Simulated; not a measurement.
{"formula": "FrAt2", "space_group": "C2/m", "property": "Bader charges", "method": {"name": "r²SCAN+rVV10, with Bader's analysis of the density", "program": "our DFT code", "known_error": "In our tests on over 100 crystals, our DFT code's and VASP's mean charges of an element differed by 0.01 e in the median, and by about 0.3 e at most, in perchlorates, where our DFT code's match a calculation with all the electrons."}, "notes": ["Sites are numbered by element in the order of the structure's list, and are given only where an element's atoms differ by 0.05 e or more.", "A Bader charge is not an oxidation state: in a salt it's usually smaller, and in an alloy it also counts how the atoms share the space.", "Our own script averages the atoms' charges, and gives any maximum of the density on a bond between two like atoms of a non-metal or metalloid to those atoms.", "The values leave out spin–orbit coupling.", "The remaining notes are on the crystal's structure and ground state.", "Nearly all the compounds of At and Fr from which the hull is built are copies of like elements' compounds, so a missing competing phase is likelier than usual.", "Spin–orbit coupling, left out unless a result names it, is strong in At. In our r²SCAN tests it raised four astatides' formation energies by 0.2 eV per At atom, lowered KAtF₄'s by as much, and narrowed the astatides' gaps by up to 0.9 eV.", "The ground state's two gaps alone don't show whether spin–orbit coupling has inverted the bands.", "The gap in r²SCAN+rVV10 is typically 20 to 30% too narrow, by our tests.", "With spin–orbit coupling a gap in r²SCAN+rVV10 is usually too narrow, unless the bands are inverted, so it needn't be nearer the real one than the gap without."], "structure": {"cell": {"a": 10.141, "b": 7.327, "c": 9.897, "beta": 91.73}, "sites": [["Fr", "4i", 0.2352, 0, 0.2619], ["At", "4i", 0.1421, 0, 0.6497], ["At", "4i", 0.3883, 0, 0.889]], "relaxed_in": "r²SCAN+rVV10", "starting_structure": "a guess, made by putting other elements into another crystal's structure, with its cell estimated from like compounds, by learned potentials and a fit to DFT's volumes"}, "values": {"mean_charges_e": {"Fr": 0.81, "At": -0.41}, "charges_of_unlike_sites_e": {"At1": -0.57, "At2": -0.24}, "mean_basin_volumes_Å3": {"Fr": 46.0, "At": 59.1}}, "ground_state": {"method": "r²SCAN+rVV10", "program": "our DFT code", "energy_above_hull_meV_per_atom": 52, "magnetic_order": "none"}, "notes_on_the_results": {"notes": ["The basins leave out 11% of the cell, where the density is under 0.001 electrons per bohr³.", "The remaining notes are on the crystal's structure and ground state.", "Another structure of this formula, one built by analogy with a form of CsBr₂, in space group C2/m too but with its atoms arranged differently, lies 16 meV per atom below the crystal."]}, "run_times": {"this_property": ["Our DFT code, r²SCAN+rVV10 single point with Bader charges (6 atoms, 100 k-points): 46 s on 4 vCPUs (Intel Xeon)."]}}